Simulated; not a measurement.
{"property": "how strain changes a point defect's energies", "host": "α-quartz", "formula": "SiO2", "defect": "Mg on a site of Si paired with an interstitial Cu", "symbol": "Mg_Si–Cu_i", "method": "Plane-wave PAW DFT, in a supercell of 144 sites with one k-point away from Γ, Gaussian smearing of 0.01 eV and no symmetry, at 0 K and without vibrations, dispersion or spin–orbit coupling. Each charge starts from its own lowest site, structure and spin, which a search of many sites, rebonded shapes and random moves had found in r²SCAN and HSE06, without strain and with an older build. HSE06 relaxed the atoms to 0.005 eV/Å without strain, and to 0.01 at each strain of the series. DD-r²SCAN and r²SCAN each moved the atoms again, without strain. Each method has its own lattice and elastic constants, and its cutoff's middle is 510 eV in HSE06, 570 eV in DD-r²SCAN and 570 eV in r²SCAN. DD-r²SCAN is a dielectric-dependent global hybrid on r²SCAN, whose 41.7% of exact exchange is the inverse of r²SCAN's optical permittivity. G₀W₀ gives only the slope of the host's gap, on r²SCAN's orbitals and lattice and among 4×4×2 k-points, and warned that its gap or screening isn't converged. Each relaxed cell was searched for lower electronic states. A strained one starts from the unstrained structure and magnetic order, so another form may come lower under strain. Dipoles come from the stress less the perfect supercell's, averaged over the defect's own symmetry. Charged formation energies have Kumagai and Oba's correction, with r²SCAN's static permittivity and its slope in the strain. Their dipoles take the band edge's own slope, in place of the program's estimated offset.", "known_error": "Against measurements, and as a share of their mean size, HSE06 missed the volumes of 12 dopants in Si, Ge, GaAs and diamond by 20% on average, the pressure shifts of 16 levels in Si, Ge, GaAs and InP by 19%, and the traceless dipoles of 6 defects in Si and diamond by 26%, with every clear sign right. Most of those levels' shifts are largely the band's own. No other host was checked, and so no oxide or nitride.", "definitions": "Strain and stress are positive in tension. The conventional cell's a lies along x and its b in the plane of x and y, and tensors are listed as xx, yy, zz, yz, xz and xy. The elastic dipole is minus the formation energy's slope in the strain, with the atoms' chemical potentials fixed. The relaxation volume is that energy's slope in the pressure, where 1 Å³ is 6.24 meV/GPa. It's the crystal's change of volume at a fixed number of sites. An atom's listed neighbours are only its nearest, and may leave out bonds that are over about a tenth longer. A charged defect's values depend on where its electrons go, and have the Fermi level tied to the valence band's top unless they name the conduction band. Where a strain splits either edge, dipoles and slopes take its mean, while the series takes the highest valence state and the lowest conduction one. Under biaxial strain the crystal is a film on the named plane with a free face, and under uniaxial stress a bar along the named direction with free sides, both by linear elasticity. Slopes are for the printed orientation under each equivalent plane or direction. The series takes at each sign the one that lowers the energy most, as if the defect could turn. The values hold only for the printed form and its copies under the host's symmetry. Any form on an unlike site or along an unlike bond wasn't strained, though it can lie close in energy and have slopes of the other sign.", "notes": ["In this host relaxation volumes, and the slopes that follow from them, can depend on the supercell's size. In r²SCAN a larger supercell changed 5 of 14 tested states' relaxation volumes in this host by 12 to 26%.", "A charged state's volume from the pressure series' energies is rough in this host. A level that involves a strongly relaxed state can depend on the cell. ", "By the search it can also take the charge -3, 0, +1 and +2, at which it wasn't strained."], "host_crystal": {"space_group": "P3_221", "a_b_c_Å": {"HSE06": [4.982, 4.982, 5.467], "DD-r²SCAN": [4.904, 4.904, 5.392], "r²SCAN": [4.919, 4.919, 5.416]}, "volume_per_atom_Å3": {"HSE06": 13.06, "DD-r²SCAN": 12.48, "r²SCAN": 12.61}, "bulk_modulus_GPa": {"HSE06": 32, "DD-r²SCAN": 36, "r²SCAN": 38}, "elastic_constants_in_HSE06_GPa": {"C11": 87, "C12": -3, "C13": 7, "C14": 20, "C24": -20, "C33": 94, "C44": 55, "C56": 20, "C66": 45}, "band_gap_eV": {"HSE06": 7.7, "DD-r²SCAN": 10.63, "r²SCAN": 6.61}, "gap_under_pressure_meV_per_GPa": {"HSE06": 105.0, "DD-r²SCAN": 129.0, "r²SCAN": 93.1, "G₀W₀": 77.2}, "dipole_to_add_per_unit_charge_for_the_conduction_band_in_HSE06_eV": [3.5, 3.5, 3.0, 0.0, 0.0, 0.0]}, "states": [{"charge": -1, "net_spin_μB": 0, "structure_in_HSE06": {"point_group_within_0.1_Å": "1", "in_words": "One Cu lies between the sites, with 3 O at 1.99 to 2.04 Å and 1 Mg at 2.73 Å. One Mg has 4 O at 1.85 to 1.96 Å, and lies 0.42 Å from a site of Si, which in the perfect crystal has 4 neighbours at a mean 1.61 Å. The host's other largest moves are O by 0.57 Å, O by 0.53 Å, O by 0.40 Å and O by 0.36 Å.", "nearest_atoms_Å": ["Cu 1.35 0.21 0.14", "Mg -1.34 -0.14 -0.08", "O -2.34 -1.52 -0.80", "O -2.30 1.28 0.64", "O 0.02 0.59 -1.29", "O 3.19 0.92 0.68", "O 0.00 -0.83 1.17", "O -2.96 1.97 3.11", "O -2.56 -4.02 -1.41"]}, "Bader_charges_and_volumes_in_HSE06": "Cu +0.70 e and 14.6 Å³; Mg +1.76 e and 5.0 Å³; the perfect host's O -1.68 e and 18.2 Å³; the perfect host's Si +3.35 e and 2.7 Å³", "elastic_dipole_eV": {"HSE06": [2.7, 11.8, 3.2, 0.6, 0.2, 0.7], "DD-r²SCAN": [3.5, 12.4, 3.6, -0.1, 0.3, 0.8], "r²SCAN": [3.7, 12.1, 3.9, 0.4, 0.3, 0.7]}, "relaxation_volume_Å3": {"HSE06": 30.4, "DD-r²SCAN": 29.9, "r²SCAN": 28.5}, "relaxation_volume_with_the_Fermi_level_at_the_conduction_band_Å3": {"HSE06": 13.6, "DD-r²SCAN": 9.2, "r²SCAN": 13.6}, "slopes_of_the_formation_energy": {"meV_per_%_of_biaxial_strain": {"(0 0 1)": {"HSE06": -139, "DD-r²SCAN": -153, "r²SCAN": -149}}, "meV_per_%_of_strain_under_uniaxial_stress": {"[1 0 0]": {"HSE06": -17, "DD-r²SCAN": -15, "r²SCAN": -12}, "[1 1 0]": {"HSE06": -97, "DD-r²SCAN": -97, "r²SCAN": -94}, "[0 1 0]": {"HSE06": -86, "DD-r²SCAN": -83, "r²SCAN": -81}}}}], "agreement_of_the_methods": "Each of the defect's volumes and slopes has 3 methods. Of the 6 that aren't close to zero, they agree on every sign, and their range is a median 8% of the largest size.", "series_in_HSE06": {"hydrostatic_pressure": {"volume_change_%": [-1.5, 0.0, 1.5], "pressure_GPa": [0.52, 0.0, -0.45], "band_gap_eV": [7.754, 7.702, 7.649], "charge_-1": {"change_in_formation_energy_meV": [93, 0, -90], "mean_distance_from_Cu_to_its_3_nearest_O_Å": [2.006, 2.008, 2.01], "mean_distance_from_Mg_to_its_4_nearest_O_Å": [1.903, 1.905, 1.906]}}, "biaxial_strain_on_(0 0 1)": {"strain_%": [-2.0, -1.0, 0.0, 1.0, 2.0], "stress_GPa": [-1.82, -0.88, 0.0, 0.78, 1.53], "volume_change_per_unit_strain": 1.85, "band_gap_eV": [7.834, 7.768, 7.702, 7.633, 7.55], "rise_of_the_valence_top_beyond_its_mean_slope_meV": [-1, -1, 0, 4, 21], "charge_-1": {"change_in_formation_energy_meV": [287, 142, 0, -139, -282], "mean_distance_from_Cu_to_its_3_nearest_O_Å": [2.003, 2.006, 2.008, 2.01, 2.012], "mean_distance_from_Mg_to_its_4_nearest_O_Å": [1.9, 1.903, 1.905, 1.907, 1.91]}}, "uniaxial_stress_along_[1 0 0]_unless_another_is_named": {"strain_%": [-1.0, 0.0, 1.0], "stress_GPa": [-0.8, 0.0, 0.8], "volume_change_per_unit_strain": 0.89, "band_gap_eV": [7.733, 7.702, 7.657], "rise_of_the_valence_top_beyond_its_mean_slope_meV": [0, 0, 13], "charge_-1": {"direction": ["[1 0 0]", null, "[1 1 0]"], "change_in_formation_energy_meV": [17, 0, -112], "mean_distance_from_Cu_to_its_3_nearest_O_Å": [2.005, 2.008, 2.007], "mean_distance_from_Mg_to_its_4_nearest_O_Å": [1.906, 1.905, 1.907]}}}, "run_times": ["HSE06 relaxation and search for lower states of the perfect supercell, in the DFT code (144 atoms): 24 s on one H200.", "HSE06 relaxation and search for lower states, in the DFT code (145 atoms): 28 s on one H100.", "HSE06 relaxations and searches for lower states under strain of the perfect supercell, in the DFT code, 2 runs (144 atoms): 36 to 37 s each on one H100.", "HSE06 relaxations and searches for lower states under strain of the perfect supercell, in the DFT code, 2 runs (144 atoms): 39 to 68 s each on one H200.", "HSE06 relaxations and searches for lower states under strain, in the DFT code (145 atoms): 160 s on one H100.", "DD-r²SCAN relaxation and search for lower states of the perfect supercell, in the DFT code (144 atoms): 47 s on one H200.", "DD-r²SCAN relaxation and search for lower states, in the DFT code (145 atoms): 49 s on one H100.", "r²SCAN relaxation and search for lower states of the perfect supercell, in the DFT code (144 atoms): 97 s on 8 vCPUs (AMD EPYC).", "r²SCAN relaxation and search for lower states, in the DFT code (145 atoms): 232 s on 8 vCPUs (AMD EPYC 9755)."]}